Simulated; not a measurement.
{"material": "a (110) superlattice of perovskite SrTiO₃ and LaAlO₃, with 2 and 2 planes of cations in turn, stress-free", "wanted": "its energy against competing phases", "series": ["a (110) superlattice of perovskite SrTiO₃ and another oxide, with 2 and 2 planes of cations in turn, stress-free: that oxide changes", "a (hkl) superlattice of perovskite SrTiO₃ and LaAlO₃, with 2 and 2 planes of cations in turn, stress-free: the layers' plane changes", "a (110) superlattice of perovskite SrTiO₃ and LaAlO₃, stress-free: the number of planes of each changes"], "method": "Plane-wave PAW DFT in VASP 6.6.1 (a patched build, r10), at 0 K and without spin, in a neutral periodic cell, Sr₄La₄Ti₄Al₄O₂₄. It has a cutoff of 600 eV, mostly the GW potentials, a correction for Pulay stress, and 8 k-points, moved a quarter of a step off Γ. The learned potential PET-MAD searched for distortions from 34 shaken starts, and PBEsol relaxed its lowest 3 minima and went on from the lowest. Each functional relaxed the atoms and the lattice itself, and went on downhill wherever a vibration at Γ was unstable, alone or with a strain, whose stiffness was taken from the learned potential. So only distortions with this cell's period were tried. Each other phase has its own search and relaxations, in a cell and on a k-mesh of its own. HSE06's energies are for the r²SCAN+rVV10 structures, as PBEsol's on a fine k-mesh plus the hybrid's change from it on a coarse one.", "definitions": "A formula unit is that of the undoped host, SrTiO₃, with its share of any added or missing atoms. Energies have no zero-point or thermal part, and no surfaces. A cell's framework is the bonds of the cations on Ti's sites, up to 1.3 times each one's mean length. The cell counts as its phase while it keeps most of the ideal framework's bonds, gains few others, and keeps roughly its shape, so it may be tilted, distorted, or rebuilt around a dopant. Coordinations are Hoppe's effective ones. Other compounds of these elements, which weren't tried, may lie lower.", "known_errors": ["These energies have no check against measurements for such oxides.", "No superlattice has a check against measurements.", "In four cases, finer k-meshes moved these energies by up to 1.5 meV per formula unit (6% of that difference), and HSE06's by up to 4 meV (1% of that one).", "The learned potential slightly favours polar forms. Of the first 135 cells that were searched again from another seed, two ended lower, by 1 and 4 meV per formula unit. "], "a_formula_unit_could_split_into": {"perovskite SrTiO₃": 0.5, "perovskite LaAlO₃": 0.5}, "its energy over the compounds into which it could split, in meV per formula unit": {"r²SCAN+rVV10": 36.4, "PBEsol": 28.6, "LDA": 26.8, "HSE06": 37.6, "methods_agree_on_the_sign": "yes"}, "each_phase_in_r²SCAN+rVV10": {"perovskite": {"space_group": "P2/m", "a_b_c_A": [3.835, 3.838, 3.846], "volume_per_formula_unit_A3": 56.61, "mean_bond_A_and_coordination": {"Sr": [2.717, 11.4], "La": [2.662, 11.2], "Ti": [1.94, 6.0], "Al": [1.911, 6.0]}, "framework's_bonds": {"ideal": 48, "lost": 0, "new": 0}, "largest_shift_from_an_ideal_site_A": 0.21, "HSE06_gap_eV": 3.93}, "perovskite SrTiO₃": {"space_group": "Cc", "a_b_c_A": [3.899, 3.899, 3.894], "volume_per_formula_unit_A3": 59.2, "mean_bond_A_and_coordination": {"Sr": [2.743, 11.7], "Ti": [1.949, 5.9]}, "framework's_bonds": {"ideal": 24, "lost": 0, "new": 0}, "largest_shift_from_an_ideal_site_A": 0.13, "HSE06_gap_eV": 3.49}, "perovskite LaAlO₃": {"space_group": "Imma", "a_b_c_A": [3.784, 3.775, 3.784], "volume_per_formula_unit_A3": 54.04, "mean_bond_A_and_coordination": {"La": [2.65, 11.4], "Al": [1.896, 6.0]}, "framework's_bonds": {"ideal": 24, "lost": 0, "new": 0}, "largest_shift_from_an_ideal_site_A": 0.18, "HSE06_gap_eV": 5.15}}, "run_times": ["a search with the learned potential PET-MAD, 3 runs (20 to 40 atoms): 97 to 177 s each on 16 vCPUs (AMD EPYC).", "PBEsol relaxation in VASP, 4 runs (40 atoms): 342 to 1,285 s each on 32 vCPUs (AMD EPYC, Intel Xeon).", "PBEsol forces on displaced atoms in VASP, 4 runs (40 atoms): 1,001 to 1,559 s each on 32 vCPUs (AMD EPYC, Intel Xeon).", "r²SCAN+rVV10 relaxation in VASP (40 atoms): 900 s on 32 vCPUs (AMD EPYC).", "PBEsol permittivity and Born charges by perturbation theory in VASP, 2 runs (40 atoms): 2,159 to 2,469 s each on 32 vCPUs (AMD EPYC, Intel Xeon).", "r²SCAN+rVV10 forces on displaced atoms in VASP, 4 runs (40 atoms): 689 to 1,054 s each on 32 vCPUs (AMD EPYC, Intel Xeon).", "r²SCAN+rVV10 relaxation under constant forces in VASP (40 atoms): 1,127 s on 32 vCPUs (AMD EPYC).", "r²SCAN+rVV10 levels on a fine mesh in VASP (40 atoms): 415 s on 32 vCPUs (AMD EPYC).", "PBEsol relaxation under constant forces in VASP (40 atoms): 330 s on 32 vCPUs (AMD EPYC).", "PBEsol levels on a fine mesh in VASP, 2 runs (40 atoms): 283 to 399 s each on 32 vCPUs (Intel Xeon).", "LDA relaxation in VASP (40 atoms): 876 s on 32 vCPUs (AMD EPYC).", "LDA forces on displaced atoms in VASP, 4 runs (40 atoms): 144 to 908 s each on 32 vCPUs (AMD EPYC, Intel Xeon).", "LDA permittivity and Born charges by perturbation theory in VASP (40 atoms): 2,226 s on 32 vCPUs (AMD EPYC).", "LDA relaxation under constant forces in VASP (40 atoms): 477 s on 32 vCPUs (AMD EPYC).", "LDA levels on a fine mesh in VASP (40 atoms): 220 s on 32 vCPUs (AMD EPYC).", "HSE06 single point in VASP, 3 runs (20 to 40 atoms): 255 to 541 s each on 32 vCPUs (AMD EPYC, Intel Xeon).", "dielectric-dependent hybrid single point in VASP (40 atoms): 594 s on 32 vCPUs (AMD EPYC).", "PBEsol relaxation in VASP, 6 runs (20 atoms): 97 to 380 s each on 16 vCPUs (AMD EPYC, Intel Xeon).", "PBEsol forces on displaced atoms in VASP, 4 runs (20 atoms): 868 to 1,289 s each on 16 vCPUs (AMD EPYC, Intel Xeon).", "r²SCAN+rVV10 relaxation in VASP, 3 runs (20 atoms): 293 to 1,237 s each on 16 vCPUs (AMD EPYC).", "PBEsol permittivity and Born charges by perturbation theory in VASP, 2 runs (20 atoms): 805 to 1,308 s each on 16 vCPUs (AMD EPYC).", "r²SCAN+rVV10 forces on displaced atoms in VASP, 5 runs (20 atoms): 537 to 840 s each on 16 vCPUs (AMD EPYC).", "LDA relaxation in VASP, 2 runs (20 atoms): 229 to 856 s each on 16 vCPUs (AMD EPYC).", "LDA forces on displaced atoms in VASP, 3 runs (20 atoms): 135 to 360 s each on 16 vCPUs (AMD EPYC).", "PBEsol levels on a fine mesh in VASP, 2 runs (20 atoms): 130 to 176 s each on 16 vCPUs (AMD EPYC)."]}